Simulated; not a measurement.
{"series": "A free film of a compound in the phase polar orthorhombic (Pca2₁) with (011) faces, 6 layers of cations thick, at its crystal's own lattice, with 3 × (H2O taken up) on each face of the cell, with 1 × (H⁺ taken off on the polarisation's positive face and H⁺ added on its negative one) in the cell", "what_changes": "the compound", "about": "These values are gathered from the members' own records, and the series may have further members that aren't given here. A pair of members is compared in the methods that have both. The methods disagree on it if two put it in opposite orders, each by more than any stated margin, and it's otherwise too close to tell if one is within that margin. Signs are counted likewise. A percentage is null where the mean size is within the margin. Agreement between methods doesn't show that they're right.", "quantities": [{"quantity": "the mean surface energy of its two faces, against free H2O at 0 K, in J/m²", "methods_and_checks": ["Single points, in VASP unless another code is named, on r²SCAN+rVV10 structures that the learned potential PET-MAD searched, at 0 K with static nuclei. One-shot HSE06 is HSE06's energy and levels on r²SCAN+rVV10's orbitals, without self-consistency. It hasn't been checked against measurements. A search with twice the effort, from another seed, found a lower form, by over 0.02 J/m², in 3 of 34 films with an ending or moved ions that keep their phase. The largest gain was 0.09 J/m², or 8% of their mean surface energy. The records give the forms so found, but a film with no such start may have missed as much."], "members": [{"member": "HfO2", "note": "The bare film that its change counts from is only metastable, 0.52 J/m² over one that has left the phase, in r²SCAN+rVV10. Some of its molecules are on no cation, and its levels depend on how those are turned, so they aren't compared.", "r²SCAN+rVV10": -0.093, "r²SCAN": -0.16, "PBEsol": -0.244, "LDA": -0.508, "one-shot HSE06": -0.075, "HSE06": -0.082}, {"member": "ZrO2", "note": "The bare film that its change counts from is only metastable, 0.50 J/m² over one that has left the phase, in r²SCAN+rVV10. Some of its molecules are on no cation, and its levels depend on how those are turned, so they aren't compared.", "r²SCAN+rVV10": -0.113, "r²SCAN": -0.166, "PBEsol": -0.241, "LDA": -0.495, "one-shot HSE06": -0.069, "HSE06": -0.074}, {"member": "Hf0.5Zr0.5O2", "note": "The bare film that its change counts from lies on another cut of the crystal, so that change includes rearranging the film from one cut to the other. The bare film that its change counts from is only metastable, 0.51 J/m² over one that has left the phase, in r²SCAN+rVV10. Some of its molecules are on no cation, and its levels depend on how those are turned, so they aren't compared.", "r²SCAN+rVV10": -0.11, "r²SCAN": -0.167, "PBEsol": -0.247, "LDA": -0.509, "one-shot HSE06": -0.072, "HSE06": -0.077}], "agreement": {"margin": 0.02, "all methods": {"on_each_member's_sign": {"agree": 3, "disagree": 0}, "on_each_pair's_order": {"agree": 0, "disagree": 0, "too_close_to_tell": 3}}, "r²SCAN against r²SCAN+rVV10": {"on_each_member's_sign": {"agree": 3, "disagree": 0}, "on_each_pair's_order": {"agree": 0, "disagree": 0, "too_close_to_tell": 3}, "mean_difference": -0.059, "mean_absolute_difference_as_percent_of_the_mean_size": 56.0, "mean_absolute_difference_in_changes_between_members_as_percent_of_their_mean_size": null}, "PBEsol against r²SCAN+rVV10": {"on_each_member's_sign": {"agree": 3, "disagree": 0}, "on_each_pair's_order": {"agree": 0, "disagree": 0, "too_close_to_tell": 3}, "mean_difference": -0.139, "mean_absolute_difference_as_percent_of_the_mean_size": 131.6, "mean_absolute_difference_in_changes_between_members_as_percent_of_their_mean_size": null}, "LDA against r²SCAN+rVV10": {"on_each_member's_sign": {"agree": 3, "disagree": 0}, "on_each_pair's_order": {"agree": 0, "disagree": 0, "too_close_to_tell": 3}, "mean_difference": -0.399, "mean_absolute_difference_as_percent_of_the_mean_size": 378.5, "mean_absolute_difference_in_changes_between_members_as_percent_of_their_mean_size": null}, "one-shot HSE06 against r²SCAN+rVV10": {"on_each_member's_sign": {"agree": 3, "disagree": 0}, "on_each_pair's_order": {"agree": 0, "disagree": 0, "too_close_to_tell": 3}, "mean_difference": 0.0333, "mean_absolute_difference_as_percent_of_the_mean_size": 31.6, "mean_absolute_difference_in_changes_between_members_as_percent_of_their_mean_size": null}, "HSE06 against r²SCAN+rVV10": {"on_each_member's_sign": {"agree": 3, "disagree": 0}, "on_each_pair's_order": {"agree": 0, "disagree": 0, "too_close_to_tell": 3}, "mean_difference": 0.0277, "mean_absolute_difference_as_percent_of_the_mean_size": 26.3, "mean_absolute_difference_in_changes_between_members_as_percent_of_their_mean_size": null}}}, {"quantity": "the film's energy over the compound's usual crystal, against free H2O at 0 K, in meV per cation", "methods_and_checks": ["Single points, in VASP unless another code is named, on r²SCAN+rVV10 structures that the learned potential PET-MAD searched, at 0 K with static nuclei. One-shot HSE06 is HSE06's energy and levels on r²SCAN+rVV10's orbitals, without self-consistency. It hasn't been checked against measurements. A search with twice the effort, from another seed, found a lower form, by over 0.02 J/m², in 3 of 34 films with an ending or moved ions that keep their phase. The largest gain was 0.09 J/m², or 8% of their mean surface energy. The records give the forms so found, but a film with no such start may have missed as much."], "members": [{"member": "HfO2", "note": "The bare film that its change counts from is only metastable, 0.52 J/m² over one that has left the phase, in r²SCAN+rVV10. Some of its molecules are on no cation, and its levels depend on how those are turned, so they aren't compared.", "r²SCAN+rVV10": 9.0, "r²SCAN": 0.0, "PBEsol": -34.2, "LDA": -147.8, "one-shot HSE06": 43.0, "HSE06": 40.6}, {"member": "ZrO2", "note": "The bare film that its change counts from is only metastable, 0.50 J/m² over one that has left the phase, in r²SCAN+rVV10. Some of its molecules are on no cation, and its levels depend on how those are turned, so they aren't compared.", "r²SCAN+rVV10": -9.9, "r²SCAN": -15.5, "PBEsol": -42.6, "LDA": -154.5, "one-shot HSE06": 35.2, "HSE06": 33.4}, {"member": "Hf0.5Zr0.5O2", "note": "The bare film that its change counts from lies on another cut of the crystal, so that change includes rearranging the film from one cut to the other. The bare film that its change counts from is only metastable, 0.51 J/m² over one that has left the phase, in r²SCAN+rVV10. Some of its molecules are on no cation, and its levels depend on how those are turned, so they aren't compared.", "r²SCAN+rVV10": -4.3, "r²SCAN": -10.4, "PBEsol": -41.1, "LDA": -155.3, "one-shot HSE06": 38.1, "HSE06": 36.3}], "agreement": {"margin": 3.0, "all methods": {"on_each_member's_sign": {"agree": 0, "disagree": 3}, "on_each_pair's_order": {"agree": 2, "disagree": 0, "too_close_to_tell": 1}}, "r²SCAN against r²SCAN+rVV10": {"on_each_member's_sign": {"agree": 2, "disagree": 0, "too_close_to_tell": 1}, "on_each_pair's_order": {"agree": 3, "disagree": 0}, "mean_difference": -6.9, "mean_absolute_difference_as_percent_of_the_mean_size": 89.2, "mean_absolute_difference_in_changes_between_members_as_percent_of_their_mean_size": 18.0}, "PBEsol against r²SCAN+rVV10": {"on_each_member's_sign": {"agree": 2, "disagree": 1}, "on_each_pair's_order": {"agree": 2, "disagree": 0, "too_close_to_tell": 1}, "mean_difference": -37.6, "mean_absolute_difference_as_percent_of_the_mean_size": 485.8, "mean_absolute_difference_in_changes_between_members_as_percent_of_their_mean_size": 55.6}, "LDA against r²SCAN+rVV10": {"on_each_member's_sign": {"agree": 2, "disagree": 1}, "on_each_pair's_order": {"agree": 2, "disagree": 0, "too_close_to_tell": 1}, "mean_difference": -151.0, "mean_absolute_difference_as_percent_of_the_mean_size": 1950.0, "mean_absolute_difference_in_changes_between_members_as_percent_of_their_mean_size": 64.6}, "one-shot HSE06 against r²SCAN+rVV10": {"on_each_member's_sign": {"agree": 1, "disagree": 2}, "on_each_pair's_order": {"agree": 2, "disagree": 0, "too_close_to_tell": 1}, "mean_difference": 40.5, "mean_absolute_difference_as_percent_of_the_mean_size": 523.7, "mean_absolute_difference_in_changes_between_members_as_percent_of_their_mean_size": 58.7}, "HSE06 against r²SCAN+rVV10": {"on_each_member's_sign": {"agree": 1, "disagree": 2}, "on_each_pair's_order": {"agree": 2, "disagree": 0, "too_close_to_tell": 1}, "mean_difference": 38.5, "mean_absolute_difference_as_percent_of_the_mean_size": 497.8, "mean_absolute_difference_in_changes_between_members_as_percent_of_their_mean_size": 61.9}}}, {"quantity": "the energy of the change from the bare film, against free H2O at 0 K, in eV for the whole cell", "methods_and_checks": ["Single points, in VASP unless another code is named, on r²SCAN+rVV10 structures that the learned potential PET-MAD searched, at 0 K with static nuclei. One-shot HSE06 is HSE06's energy and levels on r²SCAN+rVV10's orbitals, without self-consistency. It hasn't been checked against measurements. A search with twice the effort, from another seed, found a lower form, by over 0.02 J/m², in 3 of 34 films with an ending or moved ions that keep their phase. The largest gain was 0.09 J/m², or 8% of their mean surface energy. The records give the forms so found, but a film with no such start may have missed as much."], "members": [{"member": "HfO2", "note": "The bare film that its change counts from is only metastable, 0.52 J/m² over one that has left the phase, in r²SCAN+rVV10. Some of its molecules are on no cation, and its levels depend on how those are turned, so they aren't compared.", "r²SCAN+rVV10": -10.758, "r²SCAN": -9.834, "PBEsol": -9.658, "LDA": -12.049, "one-shot HSE06": -8.702, "HSE06": -8.704}, {"member": "ZrO2", "note": "The bare film that its change counts from is only metastable, 0.50 J/m² over one that has left the phase, in r²SCAN+rVV10. Some of its molecules are on no cation, and its levels depend on how those are turned, so they aren't compared.", "r²SCAN+rVV10": -10.021, "r²SCAN": -9.12, "PBEsol": -9.0, "LDA": -11.377, "one-shot HSE06": -8.103, "HSE06": -8.125}, {"member": "Hf0.5Zr0.5O2", "note": "The bare film that its change counts from lies on another cut of the crystal, so that change includes rearranging the film from one cut to the other. The bare film that its change counts from is only metastable, 0.51 J/m² over one that has left the phase, in r²SCAN+rVV10. Some of its molecules are on no cation, and its levels depend on how those are turned, so they aren't compared.", "r²SCAN+rVV10": -10.396, "r²SCAN": -9.48, "PBEsol": -9.347, "LDA": -11.747, "one-shot HSE06": -8.429, "HSE06": -8.428}], "agreement": {"margin": 0.03, "all methods": {"on_each_member's_sign": {"agree": 3, "disagree": 0}, "on_each_pair's_order": {"agree": 3, "disagree": 0}}, "r²SCAN against r²SCAN+rVV10": {"on_each_member's_sign": {"agree": 3, "disagree": 0}, "on_each_pair's_order": {"agree": 3, "disagree": 0}, "mean_difference": 0.914, "mean_absolute_difference_as_percent_of_the_mean_size": 8.8, "mean_absolute_difference_in_changes_between_members_as_percent_of_their_mean_size": 3.1}, "PBEsol against r²SCAN+rVV10": {"on_each_member's_sign": {"agree": 3, "disagree": 0}, "on_each_pair's_order": {"agree": 3, "disagree": 0}, "mean_difference": 1.06, "mean_absolute_difference_as_percent_of_the_mean_size": 10.2, "mean_absolute_difference_in_changes_between_members_as_percent_of_their_mean_size": 10.7}, "LDA against r²SCAN+rVV10": {"on_each_member's_sign": {"agree": 3, "disagree": 0}, "on_each_pair's_order": {"agree": 3, "disagree": 0}, "mean_difference": -1.33, "mean_absolute_difference_as_percent_of_the_mean_size": 12.8, "mean_absolute_difference_in_changes_between_members_as_percent_of_their_mean_size": 8.8}, "one-shot HSE06 against r²SCAN+rVV10": {"on_each_member's_sign": {"agree": 3, "disagree": 0}, "on_each_pair's_order": {"agree": 3, "disagree": 0}, "mean_difference": 1.98, "mean_absolute_difference_as_percent_of_the_mean_size": 19.1, "mean_absolute_difference_in_changes_between_members_as_percent_of_their_mean_size": 18.7}, "HSE06 against r²SCAN+rVV10": {"on_each_member's_sign": {"agree": 3, "disagree": 0}, "on_each_pair's_order": {"agree": 3, "disagree": 0}, "mean_difference": 1.97, "mean_absolute_difference_as_percent_of_the_mean_size": 19.0, "mean_absolute_difference_in_changes_between_members_as_percent_of_their_mean_size": 21.4}}}, {"quantity": "the mean surface stress, in N/m", "methods_and_checks": ["Single points, in VASP unless another code is named, on r²SCAN+rVV10 structures that the learned potential PET-MAD searched, at 0 K with static nuclei. One-shot HSE06 is HSE06's energy and levels on r²SCAN+rVV10's orbitals, without self-consistency. It hasn't been checked against measurements. A search with twice the effort, from another seed, found a lower form, by over 0.02 J/m², in 3 of 34 films with an ending or moved ions that keep their phase. The largest gain was 0.09 J/m², or 8% of their mean surface energy. The records give the forms so found, but a film with no such start may have missed as much."], "members": [{"member": "HfO2", "note": "The bare film that its change counts from is only metastable, 0.52 J/m² over one that has left the phase, in r²SCAN+rVV10. Some of its molecules are on no cation, and its levels depend on how those are turned, so they aren't compared.", "r²SCAN+rVV10": 0.21}, {"member": "ZrO2", "note": "The bare film that its change counts from is only metastable, 0.50 J/m² over one that has left the phase, in r²SCAN+rVV10. Some of its molecules are on no cation, and its levels depend on how those are turned, so they aren't compared.", "r²SCAN+rVV10": 0.45}, {"member": "Hf0.5Zr0.5O2", "note": "The bare film that its change counts from lies on another cut of the crystal, so that change includes rearranging the film from one cut to the other. The bare film that its change counts from is only metastable, 0.51 J/m² over one that has left the phase, in r²SCAN+rVV10. Some of its molecules are on no cation, and its levels depend on how those are turned, so they aren't compared.", "r²SCAN+rVV10": 0.35}]}, {"quantity": "the polar shift in the film's middle, as a percentage of the crystal's", "methods_and_checks": ["Single points, in VASP unless another code is named, on r²SCAN+rVV10 structures that the learned potential PET-MAD searched, at 0 K with static nuclei. One-shot HSE06 is HSE06's energy and levels on r²SCAN+rVV10's orbitals, without self-consistency. It hasn't been checked against measurements. A search with twice the effort, from another seed, found a lower form, by over 0.02 J/m², in 3 of 34 films with an ending or moved ions that keep their phase. The largest gain was 0.09 J/m², or 8% of their mean surface energy. The records give the forms so found, but a film with no such start may have missed as much. With hydrogen on the faces, the levels depend on which of several nearly tied arrangements is lowest. In 33 of our first 94 watered films with several forms, those within 0.1 eV of each other differed by over 0.5 eV in the vacuum's step, and by up to 1.9 eV, or 30% of an ionisation energy."], "members": [{"member": "HfO2", "note": "The bare film that its change counts from is only metastable, 0.52 J/m² over one that has left the phase, in r²SCAN+rVV10. Some of its molecules are on no cation, and its levels depend on how those are turned, so they aren't compared.", "r²SCAN+rVV10": 105.0}, {"member": "ZrO2", "note": "The bare film that its change counts from is only metastable, 0.50 J/m² over one that has left the phase, in r²SCAN+rVV10. Some of its molecules are on no cation, and its levels depend on how those are turned, so they aren't compared.", "r²SCAN+rVV10": 111.0}, {"member": "Hf0.5Zr0.5O2", "note": "The bare film that its change counts from lies on another cut of the crystal, so that change includes rearranging the film from one cut to the other. The bare film that its change counts from is only metastable, 0.51 J/m² over one that has left the phase, in r²SCAN+rVV10. Some of its molecules are on no cation, and its levels depend on how those are turned, so they aren't compared.", "r²SCAN+rVV10": 109.0}]}]}